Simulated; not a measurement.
{"formula": "Ac3AuO6", "space_group": "P2/m", "property": "elastic stiffness", "method": {"name": "r²SCAN, from the stresses under strains of about 1% with the atoms relaxed, at 0 K", "program": "dft", "known_error": "In our tests of r²SCAN on semiconductors and insulators without moments, the bulk modulus was typically 6% from the measured one (167 crystals), and the shear modulus 4%, mostly too high (57)."}, "notes": ["The constants are the independent ones, in Voigt's notation, with x along a and y in the plane of a and b.", "The first three moduli are a polycrystal's, as Hill's means of Reuss's and Voigt's bounds, and they give the sound speeds and the Debye temperature. The hydrostatic bulk modulus is a single crystal's, in the limit of zero pressure. The minimum conductivity is Cahill's estimate of what vibrations alone would carry in the same solid fully disordered, at high temperature, and isn't the crystal's.", "An elastically stable crystal can still have unstable vibrations.", "The values leave out spin–orbit coupling.", "The remaining notes are on the crystal's structure and ground state.", "In our tests on compounds of Rh, Ir, Pd, Pt or Au with oxygen or a halogen, the gap in r²SCAN was typically 30 to 50% narrower than HSE06's, which may itself be too wide."], "structure": {"cell": {"a": 4.155, "b": 5.884, "c": 7.173, "beta": 104.05}, "sites": [["Au", "1a", 0, 0, 0], ["Ac", "1c", 0, 0, 0.5], ["Ac", "2n", 0.3874, 0.5, 0.2218], ["O", "2l", 0.5, 0.2546, 0.5], ["O", "4o", 0.1337, 0.2459, 0.8375]], "relaxed_in": "r²SCAN", "starting_structure": "a guess, made by putting other elements into another crystal's structure, and relaxing or resizing it with learned potentials"}, "values": {"bulk_modulus_GPa": 114, "shear_modulus_GPa": 48.6, "young_modulus_GPa": 128, "poisson_ratio": 0.31, "elastically_stable": true, "elastic_constants_GPa": {"C11": 182, "C12": 88.6, "C13": 89.8, "C22": 248, "C23": 58.3, "C33": 160, "C44": 29.6, "C55": 61.7, "C66": 51.0, "C15": -8.9, "C25": -8.7, "C35": -26.7, "C46": -1.6}, "density_g_per_cm3": 9.51, "hydrostatic_bulk_modulus_GPa": 110, "bulk_modulus_bounds_GPa": [110, 118], "shear_modulus_bounds_GPa": [45.2, 52.0], "universal_anisotropy_index": 0.83, "bulk_over_shear_modulus": 2.35, "young_moduli_along_x_y_z_GPa": [117, 203, 107], "linear_compressibilities_along_x_y_z_per_TPa": [2.27, 2.23, 4.61], "longitudinal_sound_speed_km_per_s": 4.34, "transverse_sound_speed_km_per_s": 2.26, "mean_sound_speed_km_per_s": 2.53, "debye_temperature_K": 293, "minimum_lattice_thermal_conductivity_W_per_m_K": 0.75}, "ground_state": {"method": "r²SCAN", "program": "dft", "energy_above_hull_meV_per_atom": 0, "magnetic_order": "none"}, "notes_on_the_results": {"notes": ["The remaining notes are on the crystal's structure and ground state.", "The crystal's relaxation began in space group P-1 with 10 atoms in the primitive cell, and ended within 0.03 Å of the higher symmetry of space group P2/m."]}, "run_times": {"this_property": ["r²SCAN relaxation in a fixed cell for the elastic constants, 13 runs (10 atoms, 112 k-points): from 17 s to 52 s (both of those: 5 steps) on 16 vCPUs, summing to 6.0 min."]}}